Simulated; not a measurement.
{"series": "Pairs of Al on a site of Ge with a defect on a site of O in quartz-type GeO2, at the charge -1", "what_changes": "the partner", "about": "These values are gathered from the members' own records, and the series may have further members that aren't given here. A pair of members is compared in the methods that have both. The methods disagree on it if two put it in opposite orders, each by more than any stated margin, and it's otherwise too close to tell if one is within that margin. Signs are counted likewise. A percentage is null where the mean size is within the margin. Agreement between methods doesn't show that they're right.", "quantities": [{"quantity": "the relaxation volume with the Fermi level tied to the valence band's edge, in Å³", "methods_and_checks": ["Plane-wave PAW DFT, from supercells' stresses, with each method on its own lattice. Against measurements, and as a share of their mean size, HSE06 missed the volumes of 12 dopants in Si, Ge, GaAs and diamond by 20% on average, the pressure shifts of 16 levels in Si, Ge, GaAs and InP by 19%, and the traceless dipoles of 6 defects in Si and diamond by 26%, with every clear sign right. Most of those levels' shifts are largely the band's own. No other host was checked, and so no oxide or nitride."], "members": [{"member": "N on a site of O", "note": "In the search this pair lay above its separated parts at every Fermi level, so it isn't bound, and would last only while they can't move.", "HSE06": 6.5, "DD-r²SCAN": 5.5, "r²SCAN": 4.8}, {"member": "a vacancy of O", "note": "In the search this pair lay above its separated parts at every Fermi level, so it isn't bound, and would last only while they can't move.", "HSE06": -1.7, "DD-r²SCAN": -2.0, "r²SCAN": -2.2}], "agreement": {"margin": 0.7, "all methods": {"on_each_member's_sign": {"agree": 2, "disagree": 0}, "on_each_pair's_order": {"agree": 1, "disagree": 0}}, "DD-r²SCAN against HSE06": {"on_each_member's_sign": {"agree": 2, "disagree": 0}, "on_each_pair's_order": {"agree": 1, "disagree": 0}, "mean_difference": -0.65, "mean_absolute_difference_as_percent_of_the_mean_size": 15.9, "mean_absolute_difference_in_changes_between_members_as_percent_of_their_mean_size": 8.5}, "r²SCAN against HSE06": {"on_each_member's_sign": {"agree": 2, "disagree": 0}, "on_each_pair's_order": {"agree": 1, "disagree": 0}, "mean_difference": -1.1, "mean_absolute_difference_as_percent_of_the_mean_size": 26.8, "mean_absolute_difference_in_changes_between_members_as_percent_of_their_mean_size": 14.6}}}]}